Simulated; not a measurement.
{"material": "NbS", "structure_type": "space group P-6m2", "space_group": "P-6m2 (187)", "method": "Plane-wave PAW DFT, on a perfect, fully ordered crystal. r²SCAN, PBEsol and RPBE each relaxed it at 0 K within its space group, and searched its primitive cell for a lower electronic or magnetic state. Each keeps its own lattice. The main method is r²SCAN, whose lattice and moments any further method takes, with no such search. Spin–orbit coupling is left out unless it's named. The values are thermal means at 295 K over the interpolated bands' Fermi surface, of both spins. ρλ is the resistivity times the mean free path if every state has the same path, and at equal specularity and reflection a lower one usually means that walls and grain boundaries cost less. Its mean is that of the mean conductivity. The ballistic conductance is per area of the named plane. Sheets are counted in the double-zone scheme where the space group sticks bands together. A separate HSE06 run did search for a lower state, and the doubts give its result. These values have no lab check of their own.", "conventional_cell_by_method": {"r²SCAN": {"a_A": 3.3018, "c_A": 3.3121}, "PBEsol": {"a_A": 3.2664, "c_A": 3.2846}, "RPBE": {"a_A": 3.3227, "c_A": 3.3355}}, "primitive_cell_in_r²SCAN": {"vectors_A": [[3.3018, 0.0, 0.0], [-1.6509, 2.8594, 0.0], [0.0, 0.0, 3.3121]], "fractional_sites": [["Nb", 0.0, 0.0, 0.0], ["S", 0.3333, 0.6667, 0.5]]}, "by_method": {"r²SCAN": {"rho_lambda_1e-16_ohm_m2": {"along a": 9.73, "along c": 6.31, "mean": 8.24}, "ballistic_conductance_1e15_S_m2": {"(0001)": 1.07, "(10-10)": 0.813, "(11-20)": 0.816, "(10-11)": 0.94, "mean over all planes": 0.91}, "area_of_both_spins_per_A2": 37.1, "mean_speed_1e5_m_s": 6.23, "states_per_eV_and_atom": 0.636}, "PBEsol": {"rho_lambda_1e-16_ohm_m2": {"along a": 9.4, "along c": 6.08, "mean": 7.95}, "ballistic_conductance_1e15_S_m2": {"(0001)": 1.11, "(10-10)": 0.843, "(11-20)": 0.848, "(10-11)": 0.974, "mean over all planes": 0.943}, "area_of_both_spins_per_A2": 38.5, "mean_speed_1e5_m_s": 6.31, "states_per_eV_and_atom": 0.627}, "RPBE": {"rho_lambda_1e-16_ohm_m2": {"along a": 9.65, "along c": 6.24, "mean": 8.16}, "ballistic_conductance_1e15_S_m2": {"(0001)": 1.08, "(10-10)": 0.821, "(11-20)": 0.825, "(10-11)": 0.949, "mean over all planes": 0.919}, "area_of_both_spins_per_A2": 37.5, "mean_speed_1e5_m_s": 5.88, "states_per_eV_and_atom": 0.69}, "r²SCAN with spin–orbit coupling": {"rho_lambda_1e-16_ohm_m2": {"along a": 9.75, "along c": 6.32, "mean": 8.26}, "ballistic_conductance_1e15_S_m2": {"(0001)": 1.07, "(10-10)": 0.811, "(11-20)": 0.815, "(10-11)": 0.939, "mean over all planes": 0.908}, "area_of_both_spins_per_A2": 37.0, "mean_speed_1e5_m_s": 6.22, "states_per_eV_and_atom": 0.636}, "LAK": {"rho_lambda_1e-16_ohm_m2": {"along a": 9.6, "along c": 6.34, "mean": 8.2}, "ballistic_conductance_1e15_S_m2": {"(0001)": 1.07, "(10-10)": 0.821, "(11-20)": 0.825, "(10-11)": 0.944, "mean over all planes": 0.915}, "area_of_both_spins_per_A2": 37.3, "mean_speed_1e5_m_s": 6.21, "states_per_eV_and_atom": 0.639}, "TASK": {"rho_lambda_1e-16_ohm_m2": {"along a": 9.74, "along c": 6.37, "mean": 8.28}, "ballistic_conductance_1e15_S_m2": {"(0001)": 1.06, "(10-10)": 0.811, "(11-20)": 0.814, "(10-11)": 0.935, "mean over all planes": 0.906}, "area_of_both_spins_per_A2": 36.9, "mean_speed_1e5_m_s": 6.52, "states_per_eV_and_atom": 0.604}, "HSE06": {"rho_lambda_1e-16_ohm_m2": {"along a": 9.4, "along c": 6.37, "mean": 8.11}, "ballistic_conductance_1e15_S_m2": {"(0001)": 1.07, "(10-10)": 0.835, "(11-20)": 0.839, "(10-11)": 0.952, "mean over all planes": 0.925}, "area_of_both_spins_per_A2": 37.7, "mean_speed_1e5_m_s": 7.11, "states_per_eV_and_atom": 0.56}}, "mean_rho_lambda": {"range_across_methods_as_percent_of_their_mean": 4.1, "over_copper's_in_the_same_functional": {"r²SCAN": 1.25, "PBEsol": 1.22, "RPBE": 1.18, "r²SCAN with spin–orbit coupling": 1.25, "LAK": 1.24, "TASK": 1.26, "HSE06": 1.23}}, "sheets_in_r²SCAN_at_0_K_with_at_least_1_percent_of_the_area": [{"copies": 1, "form": "open", "percent_of_the_area": 81.0, "mean_speed_1e5_m_s": 6.2}, {"copies": 2, "form": "closed, around electrons", "percent_of_the_area": 12.0, "mean_speed_1e5_m_s": 6.64}, {"copies": 6, "form": "closed, around electrons", "percent_of_the_area": 7.1, "mean_speed_1e5_m_s": 5.37}], "percent_of_the_projected_states_within_0.1_eV_of_the_Fermi_level_in_r²SCAN": {"Nb p": 1, "Nb d": 87, "S s": 1, "S p": 7, "S d": 4}, "notes_on_the_results": {"doubts": ["In HSE06 the program warned of a possible lower state, with a gap or unpaired spins, though true metals can get that warning too. A search of the primitive cell found none."]}, "run_times": ["r²SCAN relaxation of the crystal, with a search for lower electronic states, in the DFT code (2 atoms): 38 s on 32 vCPUs (AMD EPYC 9755).", "PBEsol relaxation of the crystal, with a search for lower electronic states, in the DFT code (2 atoms): 20 s on 32 vCPUs (AMD EPYC).", "RPBE relaxation of the crystal, with a search for lower electronic states, in the DFT code (2 atoms): 23 s on 32 vCPUs (AMD EPYC 9755).", "r²SCAN Fermi surface, in the DFT code (2 atoms): 19 s on 16 vCPUs (Intel Xeon).", "PBEsol Fermi surface, in the DFT code (2 atoms): 11 s on 16 vCPUs (Intel Xeon).", "RPBE Fermi surface, in the DFT code (2 atoms): 5 s on 16 vCPUs (AMD EPYC 9R45).", "r²SCAN with spin–orbit coupling Fermi surface, in the DFT code (2 atoms): 15 s on 16 vCPUs (Intel Xeon 6975P-C).", "LAK Fermi surface, in the DFT code (2 atoms): 6 s on 16 vCPUs (AMD EPYC 9R45).", "TASK Fermi surface, in the DFT code (2 atoms): 11 s on 16 vCPUs (Intel Xeon).", "HSE06 Fermi surface, in the DFT code (2 atoms): 15 s on 16 vCPUs (AMD EPYC 9755).", "HSE06 Fermi surface after a search for lower electronic states, in the DFT code (2 atoms): 87 s on 16 vCPUs (Intel Xeon)."]}